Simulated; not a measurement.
{"property": "how strain changes a point defect's energies", "host": "monoclinic ZrO2", "formula": "ZrO2", "defect": "Nb on a site of Zr paired with a vacancy of O", "symbol": "Nb_Zr–v_O", "method": "Plane-wave PAW DFT, in a supercell of 144 sites with one k-point away from Γ, Gaussian smearing of 0.01 eV and no symmetry, at 0 K and without vibrations, dispersion or spin–orbit coupling. Each charge starts from its own lowest site, structure and spin, which a search of many sites, rebonded shapes and random moves had found in r²SCAN and HSE06, without strain and with an older build. HSE06 relaxed the atoms to 0.005 eV/Å without strain, and to 0.01 at each strain of the series. DD-r²SCAN and r²SCAN each moved the atoms again, without strain. Each method has its own lattice and elastic constants, and its cutoff's middle is 510 eV in HSE06, 570 eV in DD-r²SCAN and 570 eV in r²SCAN. DD-r²SCAN is a dielectric-dependent global hybrid on r²SCAN, whose 20.6% of exact exchange is the inverse of r²SCAN's optical permittivity. Each relaxed cell was searched for lower electronic states, with an open shell's net spin held. A strained one starts from the unstrained structure and magnetic order, so another form may come lower under strain. Dipoles come from the stress less the perfect supercell's, averaged over the defect's own symmetry. Charged formation energies have Kumagai and Oba's correction, with r²SCAN's static permittivity and its slope in the strain. Their dipoles take the band edge's own slope, in place of the program's estimated offset.", "known_error": "Against measurements, and as a share of their mean size, HSE06 missed the volumes of 12 dopants in Si, Ge, GaAs and diamond by 20% on average, the pressure shifts of 16 levels in Si, Ge, GaAs and InP by 19%, and the traceless dipoles of 6 defects in Si and diamond by 26%, with every clear sign right. Most of those levels' shifts are largely the band's own. No other host was checked, and so no oxide or nitride.", "definitions": "Strain and stress are positive in tension. The conventional cell's a lies along x and its b in the plane of x and y, and tensors are listed as xx, yy, zz, yz, xz and xy. The elastic dipole is minus the formation energy's slope in the strain, with the atoms' chemical potentials fixed. The relaxation volume is that energy's slope in the pressure, where 1 Å³ is 6.24 meV/GPa. It's the crystal's change of volume at a fixed number of sites. An atom's listed neighbours are only its nearest, and may leave out bonds that are over about a tenth longer. So these volumes and the series leave out the new site that a vacancy's atom may take elsewhere, which its formation volume and enthalpy would include. A charged defect's values depend on where its electrons go, and have the Fermi level tied to the valence band's top unless they name the conduction band. Where a strain splits either edge, dipoles and slopes take its mean, while the series takes the highest valence state and the lowest conduction one. Under biaxial strain the crystal is a film on the named plane with a free face, and under uniaxial stress a bar along the named direction with free sides, both by linear elasticity. The values hold only for the printed form and its copies under the host's symmetry. Any form on an unlike site or along an unlike bond wasn't strained, though it can lie close in energy and have slopes of the other sign.", "notes": ["By the search it can also take the charge -3, -2, +2 and +3, at which it wasn't strained.", "All the methods share a supercell and k-point that needn't have the host's symmetry. Where an unpaired electron has nearly equal orbitals to choose from, that can pick one or turn the dipole."], "host_crystal": {"space_group": "P2_1/c", "a_b_c_Å": {"HSE06": [5.15, 5.197, 5.323], "DD-r²SCAN": [5.135, 5.199, 5.305], "r²SCAN": [5.153, 5.225, 5.33]}, "β_in_HSE06_degrees": 99.6, "volume_per_atom_Å3": {"HSE06": 11.71, "DD-r²SCAN": 11.65, "r²SCAN": 11.8}, "bulk_modulus_GPa": {"HSE06": 203, "DD-r²SCAN": 185, "r²SCAN": 176}, "elastic_constants_in_HSE06_GPa": {"C11": 344, "C12": 177, "C13": 107, "C15": 45, "C22": 393, "C23": 170, "C25": -6, "C33": 293, "C35": 1, "C44": 87, "C46": -10, "C55": 92, "C66": 130}, "band_gap_eV": {"HSE06": 5.3, "DD-r²SCAN": 6.02, "r²SCAN": 4.15}, "gap_under_pressure_meV_per_GPa": {"HSE06": -3.6, "DD-r²SCAN": 1.9, "r²SCAN": 0.8}, "dipole_to_add_per_unit_charge_for_the_conduction_band_in_HSE06_eV": [0.1, 3.7, -3.5, 0.0, -2.1, 0.0]}, "states": [{"charge": 1, "net_spin_μB": 0, "structure_in_HSE06": {"point_group_within_0.1_Å": "1", "in_words": "One Nb has 4 O at 1.89 to 2.09 Å and 2 O at 2.24 to 2.31 Å, and lies on a site of Zr, which in the perfect crystal has 7 neighbours at a mean 2.15 Å. A site of O, which in the perfect crystal has 3 neighbours at a mean 2.08 Å, is empty, with 2 Zr at 2.06 Å and 1 Nb at 2.15 Å from its middle.", "nearest_atoms_Å": ["Nb 0.35 0.31 0.97", "O -0.76 -1.09 1.58", "O -1.26 1.38 0.61", "Zr 0.86 -1.83 -1.66", "Zr -2.06 0.78 -1.25", "O 1.80 -0.77 -0.02", "O 1.04 1.79 2.28", "O 1.53 -0.72 2.58", "O 1.50 1.88 -0.28"]}, "Bader_charges_and_volumes_in_HSE06": "Nb +2.22 e and 14.2 Å³; the perfect host's O -1.36 e and 12.7 Å³; the perfect host's Zr +2.73 e and 9.8 Å³", "elastic_dipole_eV": {"HSE06": [-9.0, -6.7, -5.0, -2.2, 0.3, -0.8], "DD-r²SCAN": [-9.2, -7.1, -5.5, -2.1, 0.2, -0.9], "r²SCAN": [-8.5, -6.5, -4.6, -1.9, 0.2, -0.6]}, "relaxation_volume_Å3": {"HSE06": -5.4, "DD-r²SCAN": -6.2, "r²SCAN": -5.8}, "relaxation_volume_with_the_Fermi_level_at_the_conduction_band_Å3": {"HSE06": -6.0, "DD-r²SCAN": -5.9, "r²SCAN": -5.7}, "slopes_of_the_formation_energy": {"meV_per_%_of_biaxial_strain": {"(0 0 1)": {"HSE06": 111, "DD-r²SCAN": 108, "r²SCAN": 104}}, "meV_per_%_of_strain_under_uniaxial_stress": {"[1 0 0]": {"HSE06": 58, "DD-r²SCAN": 60, "r²SCAN": 56}}}}, {"charge": 0, "net_spin_μB": 1, "structure_in_HSE06": {"point_group_within_0.04_Å": "1", "in_words": "One Nb has 6 O at 2.03 to 2.24 Å, and lies on a site of Zr, which in the perfect crystal has 7 neighbours at a mean 2.15 Å. A site of O, which in the perfect crystal has 4 neighbours at a mean 2.21 Å, is empty, with 1 Nb at 2.08 Å and 3 Zr at 2.15 to 2.29 Å from its middle. The largest moments, in μB, are 0.77 on Nb.", "nearest_atoms_Å": ["Nb -0.76 0.53 0.48", "O -2.02 -0.87 1.25", "O -1.50 -0.05 -1.35", "O -2.50 1.71 0.17", "Zr 1.40 -2.01 0.95", "O 0.32 -0.45 2.08", "O -0.15 2.03 1.90", "O 0.28 2.11 -0.72", "Zr -0.39 -1.57 -2.09", "Zr 1.87 1.06 -1.69"]}, "Bader_charges_and_volumes_in_HSE06": "Nb +1.82 e and 15.8 Å³", "elastic_dipole_eV": {"HSE06": [-3.6, -4.7, -4.4, -1.5, -0.2, 0.2], "DD-r²SCAN": [-3.3, -4.7, -4.1, -1.5, -0.3, 0.3], "r²SCAN": [-3.4, -4.6, -4.3, -1.4, -0.3, 0.3]}, "relaxation_volume_Å3": {"HSE06": -3.2, "DD-r²SCAN": -3.2, "r²SCAN": -3.5}, "slopes_of_the_formation_energy": {"meV_per_%_of_biaxial_strain": {"(0 0 1)": {"HSE06": 40, "DD-r²SCAN": 39, "r²SCAN": 36}}, "meV_per_%_of_strain_under_uniaxial_stress": {"[1 0 0]": {"HSE06": 10, "DD-r²SCAN": 10, "r²SCAN": 11}}}}, {"charge": -1, "net_spin_μB": 2, "structure_in_HSE06": {"point_group_within_0.04_Å": "1", "in_words": "One Nb has 6 O at 2.11 to 2.25 Å, and lies 0.16 Å from a site of Zr, which in the perfect crystal has 7 neighbours at a mean 2.15 Å. A site of O, which in the perfect crystal has 4 neighbours at a mean 2.21 Å, is empty, with 1 Nb at 2.00 Å and 3 Zr at 2.12 to 2.27 Å from its middle. The largest moments, in μB, are 1.44 on Nb.", "nearest_atoms_Å": ["Nb -0.72 0.53 0.45", "Zr 1.35 -1.98 0.95", "O -1.61 -0.11 -1.35", "O -2.06 -0.92 1.28", "O -2.54 1.73 0.19", "O 0.32 -0.48 2.15", "O 0.27 2.17 -0.69", "Zr -0.43 -1.57 -2.06", "Zr 1.82 1.04 -1.66", "O -0.17 2.10 1.98"]}, "Bader_charges_and_volumes_in_HSE06": "Nb +1.47 e and 17.1 Å³", "elastic_dipole_eV": {"HSE06": [2.1, -1.8, -3.6, -0.4, -0.7, 1.0], "DD-r²SCAN": [3.4, -1.5, -1.5, -0.3, -0.9, 1.3], "r²SCAN": [2.8, -2.1, -1.8, -0.2, -1.0, 0.9]}, "relaxation_volume_Å3": {"HSE06": -0.7, "DD-r²SCAN": 0.8, "r²SCAN": 0.4}, "relaxation_volume_with_the_Fermi_level_at_the_conduction_band_Å3": {"HSE06": -0.2, "DD-r²SCAN": 0.5, "r²SCAN": 0.3}, "slopes_of_the_formation_energy": {"meV_per_%_of_biaxial_strain": {"(0 0 1)": {"HSE06": -40, "DD-r²SCAN": -37, "r²SCAN": -29}}, "meV_per_%_of_strain_under_uniaxial_stress": {"[1 0 0]": {"HSE06": -37, "DD-r²SCAN": -46, "r²SCAN": -43}}}}], "levels": [{"transition": "(+1/0)", "notes": ["These charges' lowest forms are different centres, on unlike sites, along unlike axes or with their parts exchanged. So this level and its shifts hold only if the defect can move from one to the other."], "above_the_valence_band_eV": {"HSE06": 3.93, "DD-r²SCAN": 4.3, "r²SCAN": 3.25}, "growth_of_its_distance_from_the_valence_band_meV_per_GPa": {"HSE06": 14, "DD-r²SCAN": 19, "r²SCAN": 15}, "growth_of_its_distance_from_the_conduction_band_meV_per_GPa": {"HSE06": -17, "DD-r²SCAN": -17, "r²SCAN": -14}}, {"transition": "(0/-1)", "above_the_valence_band_eV": {"HSE06": 4.58, "DD-r²SCAN": 4.92, "r²SCAN": 3.82}, "growth_of_its_distance_from_the_valence_band_meV_per_GPa": {"HSE06": 16, "DD-r²SCAN": 25, "r²SCAN": 24}, "growth_of_its_distance_from_the_conduction_band_meV_per_GPa": {"HSE06": -19, "DD-r²SCAN": -23, "r²SCAN": -23}}], "agreement_of_the_methods": "Each of the defect's volumes and slopes has 3 methods. Of the 14 that aren't close to zero, they differ on the sign of 1 (the volume of the charge -1), and their range is a median 15% of the largest size. They agree on the order of the charges' volumes.", "series_in_HSE06": {"hydrostatic_pressure": {"volume_change_%": [-1.5, 0.0, 1.5], "pressure_GPa": [2.91, 0.0, -3.05], "band_gap_eV": [5.294, 5.296, 5.311], "charge_+1": {"change_in_formation_energy_meV": [-107, 0, 92], "the_same_at_the_conduction_band_meV": [-109, 0, 107], "mean_distance_from_Nb_to_its_4_nearest_O_Å": [1.998, 2.001, 2.004], "mean_distance_from_an_empty_site_of_O_to_its_neighbours_Å": [2.076, 2.088, 2.104]}, "charge_0": {"change_in_formation_energy_meV": [-64, 0, 57], "mean_distance_from_Nb_to_its_6_nearest_O_Å": [2.119, 2.131, 2.144], "mean_distance_from_an_empty_site_of_O_to_its_neighbours_Å": [2.172, 2.19, 2.208]}, "charge_-1": {"change_in_formation_energy_meV": [-4, 0, 19], "mean_distance_from_Nb_to_its_6_nearest_O_Å": [2.18, 2.193, 2.208], "mean_distance_from_an_empty_site_of_O_to_its_neighbours_Å": [2.14, 2.156, 2.172]}, "(+1/0)_between_different_centres_above_the_valence_band_eV": [3.973, 3.93, 3.895], "(0/-1)_above_the_valence_band_eV": [4.641, 4.582, 4.544]}, "biaxial_strain_on_(0 0 1)": {"strain_%": [-2.0, -1.0, 0.0, 1.0, 2.0], "stress_GPa": [-8.19, -4.09, 0.0, 3.97, 7.74], "volume_change_per_unit_strain": 1.05, "band_gap_eV": [5.553, 5.396, 5.296, 5.226, 5.17], "rise_of_the_valence_top_beyond_its_mean_slope_meV": [-42, -12, 0, -10, -36], "charge_+1": {"change_in_formation_energy_meV": [-290, -132, 0, 92, 150], "the_same_at_the_conduction_band_meV": [-33, -32, 0, 22, 24], "mean_distance_from_Nb_to_its_4_nearest_O_Å": [1.975, 1.989, 2.001, 2.013, 2.023], "mean_distance_from_an_empty_site_of_O_to_its_neighbours_Å": [2.045, 2.066, 2.088, 2.112, 2.134]}, "charge_0": {"change_in_formation_energy_meV": [-135, -53, 0, 27, 30], "mean_distance_from_Nb_to_its_6_nearest_O_Å": [2.117, 2.123, 2.131, 2.14, 2.15], "mean_distance_from_an_empty_site_of_O_to_its_neighbours_Å": [2.173, 2.181, 2.19, 2.199, 2.209]}, "charge_-1": {"change_in_formation_energy_meV": [46, 34, 0, -46, -102], "mean_distance_from_Nb_to_its_6_nearest_O_Å": [2.176, 2.184, 2.193, 2.204, 2.215], "mean_distance_from_an_empty_site_of_O_to_its_neighbours_Å": [2.136, 2.146, 2.156, 2.166, 2.176]}, "(+1/0)_between_different_centres_above_the_valence_band_eV": [4.085, 4.008, 3.93, 3.865, 3.81], "(0/-1)_above_the_valence_band_eV": [4.763, 4.669, 4.582, 4.508, 4.449]}, "uniaxial_stress_along_[1 0 0]": {"strain_%": [-1.0, 0.0, 1.0], "stress_GPa": [-2.3, 0.0, 2.43], "volume_change_per_unit_strain": 0.47, "band_gap_eV": [5.296, 5.296, 5.285], "charge_+1": {"change_in_formation_energy_meV": [-56, 0, 54], "the_same_at_the_conduction_band_meV": [-56, 0, 43], "mean_distance_from_Nb_to_its_4_nearest_O_Å": [1.998, 2.001, 2.005], "mean_distance_from_an_empty_site_of_O_to_its_neighbours_Å": [2.085, 2.088, 2.094]}, "charge_0": {"change_in_formation_energy_meV": [-12, 0, 9], "mean_distance_from_Nb_to_its_6_nearest_O_Å": [2.128, 2.131, 2.134], "mean_distance_from_an_empty_site_of_O_to_its_neighbours_Å": [2.186, 2.19, 2.194]}, "charge_-1": {"change_in_formation_energy_meV": [36, 0, -37], "mean_distance_from_Nb_to_its_6_nearest_O_Å": [2.19, 2.193, 2.197], "mean_distance_from_an_empty_site_of_O_to_its_neighbours_Å": [2.153, 2.156, 2.159]}, "(+1/0)_between_different_centres_above_the_valence_band_eV": [3.974, 3.93, 3.885], "(0/-1)_above_the_valence_band_eV": [4.63, 4.582, 4.536]}}, "run_times": ["HSE06 relaxation and search for lower states of the perfect supercell, in the DFT code (144 atoms): 37 s on one H200.", "HSE06 relaxation and search for lower states, in the DFT code, 3 runs (143 atoms): 33 to 49 s each on one H100.", "HSE06 relaxations and searches for lower states under strain of the perfect supercell, in the DFT code, 2 runs (144 atoms): 54 to 107 s each on one H100.", "HSE06 relaxations and searches for lower states under strain of the perfect supercell, in the DFT code (144 atoms): 51 s on one H200.", "HSE06 relaxations and searches for lower states under strain, in the DFT code, 3 runs (143 atoms): 203 to 364 s each on one H100.", "DD-r²SCAN relaxation and search for lower states of the perfect supercell, in the DFT code (144 atoms): 49 s on one H200.", "DD-r²SCAN relaxation and search for lower states, in the DFT code, 3 runs (143 atoms): 47 to 110 s each on one H100.", "r²SCAN relaxation and search for lower states of the perfect supercell, in the DFT code (144 atoms): 147 s on 8 vCPUs (AMD EPYC).", "r²SCAN relaxation and search for lower states, in the DFT code, 3 runs (143 atoms): 322 to 757 s each on 8 vCPUs (AMD EPYC 9755)."]}